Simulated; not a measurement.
{"formula": "InCr5Se8", "space_group": "Cm", "property": "magnetic ground state among collinear orders", "method": {"name": "r²SCAN", "program": "dft", "known_error": "On insulators without a U in our tests, it told rightly whether a magnet has a net moment or is an antiferromagnet in 124 of 135, missed measured ordered moments by 0.4 μB on average, and gave an order to 9 of 22 that really have none. Its competing phases and elements may have used one too. Put on one zero, their energies agreed within 0.13 meV per atom in nine of ten, but about one magnetic run in fifty ended in another state."}, "notes": ["The moments are spins alone, and a site's is that within a sphere whose radius is about 0.4 of its atom's shortest bond.", "A label such as Cr1 counts that element's sites, in the structure's order."], "caution": "Some of these results are doubtful; see the notes after them.", "structure": {"cell": {"a": 19.065, "b": 3.656, "c": 9.079, "beta": 105.31}, "sites": [["In", "2a", 0, 0, 0], ["Cr", "2a", 0.1276, 0, 0.4666], ["Cr", "2a", 0.1737, 0, 0.8247], ["Cr", "2a", 0.4682, 0, 0.4909], ["Cr", "2a", 0.7649, 0, 0.1588], ["Cr", "2a", 0.8127, 0, 0.5198], ["Se", "2a", 0.045, 0, 0.6417], ["Se", "2a", 0.2318, 0, 0.3382], ["Se", "2a", 0.2973, 0, 0.0021], ["Se", "2a", 0.3867, 0, 0.6706], ["Se", "2a", 0.5531, 0, 0.314], ["Se", "2a", 0.6394, 0, 0.9819], ["Se", "2a", 0.7078, 0, 0.6492], ["Se", "2a", 0.8924, 0, 0.3397]], "relaxed_in": "r²SCAN", "starting_structure": "a guess, made by putting other elements into another crystal's structure, and relaxing or resizing it with learned potentials"}, "values": {"magnetic_order": "ferromagnetic", "kind_of_order_is_decided_in_this_method": true, "net_moment_μB_per_formula_unit": 15.0, "magnetisation_T": 0.57, "site_moments_μB": {"Cr1": 2.95, "Cr2": 2.93, "Cr3": 2.9, "Cr4": 2.94, "Cr5": 2.95, "Se1": -0.11, "Se2": -0.09, "Se3": -0.16, "Se4": -0.13, "Se5": -0.12, "Se6": -0.13, "Se7": -0.1, "Se8": -0.12}, "list_of_orders": [{"order": "parallel spins", "energy_meV_per_magnetic_atom": 0}, {"order": "spins opposed in all of the Cr1–Cr2 pairs at 3.14 Å, none of the Cr4–Cr5 pairs at 3.16 Å, none of the Cr3–Cr5 pairs at 3.55 Å, none of the Cr1–Cr3 pairs at 3.60 Å, none of the Cr1–Cr5 pairs at 3.89 Å, none of the Cr3–Cr4 pairs at 4.61 Å, all of the Cr2–Cr3 pairs at 4.65 Å and all of the Cr1–Cr2 pairs at 4.82 Å", "energy_meV_per_magnetic_atom": 5.9}, {"order": "spins opposed in none of the Cr1–Cr2 pairs at 3.14 Å, none of the Cr4–Cr5 pairs at 3.16 Å, none of the Cr3–Cr5 pairs at 3.55 Å, all of the Cr1–Cr3 pairs at 3.60 Å, none of the Cr1–Cr5 pairs at 3.89 Å, none of the Cr3–Cr4 pairs at 4.61 Å, all of the Cr2–Cr3 pairs at 4.65 Å and none of the Cr1–Cr2 pairs at 4.82 Å", "energy_meV_per_magnetic_atom": 6.4}]}, "ground_state": {"method": "r²SCAN", "program": "dft", "energy_above_hull_meV_per_atom": 15}, "notes_on_the_results": {"notes": ["By their coarse meshes of k-points, the list's energies can be several meV off.", "This is the lowest state found from 43 collinear starts. The list's distances and energies, per Cr, are from rougher runs with fewer k-points, on the structure relaxed from parallel spins. With the two compared states relaxed and with the full k-points, the best other state (spins opposed in all of the Cr1–Cr2 pairs at 3.14 Å, all of Cr4–Cr5 at 3.16 Å, none of Cr3–Cr5 at 3.55 Å, none of Cr1–Cr3 at 3.60 Å, all of Cr1–Cr5 at 3.89 Å, all of Cr3–Cr4 at 4.61 Å, all of Cr2–Cr3 at 4.65 Å and all of Cr1–Cr2 at 4.82 Å) lies 3.2 meV per Cr higher. The gap depends on the magnetic order: on the k-points of the final runs in r²SCAN, an order with opposed spins at +3.2 meV per Cr has a gap about 0.4 eV wider than the given order's. The list leaves out further states, from +6.7 up.", "Without a U, the gap in r²SCAN of a compound with moments on an open d shell can be several times too narrow."]}}